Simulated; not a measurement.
{"formula": "CaRu2O6", "space_group": "Pnma", "property": "altermagnetism and spin splitting", "method": {"name": "r²SCAN", "program": "dft", "known_error": "Its classing of a given order agreed with a second analysis for all 137 antiferromagnets in our tests, so it is as sure as the calculated order and structure."}, "notes": ["The remaining notes are on the crystal's structure and ground state.", "r²SCAN can choose the wrong magnetic order, or give one to a crystal that really has none."], "caution": "The crystal's structure or ground state is in some doubt; see the notes after the results.", "structure": {"cell": {"a": 10.782, "b": 7.309, "c": 5.294}, "sites": [["Ca", "4c", 0.0456, 0.25, 0.0452], ["Ru", "8d", 0.1394, 0.501, 0.5589], ["O", "4c", 0.1446, 0.25, 0.4457], ["O", "4c", 0.3744, 0.25, 0.1733], ["O", "8d", 0.0231, 0.5418, 0.2742], ["O", "8d", 0.2177, 0.0627, 0.8676]], "relaxed_in": "r²SCAN", "starting_structure": "a guess, made by putting other elements into another crystal's structure, and relaxing or resizing it with learned potentials"}, "values": {"is_altermagnet": false, "largest_spin_moment_within_a_sphere_μB": 1.26, "best_other_order_less_best_altermagnet_meV_per_magnetic_atom": -22}, "ground_state": {"method": "r²SCAN", "program": "dft", "energy_above_hull_meV_per_atom": 0, "magnetic_order": "antiferromagnetic"}, "notes_on_the_results": {"notes": ["In the calculated order, spins are opposed in all of the Ru–Ru pairs at 3.07 Å and in all at 3.56 Å. The real crystal's pattern can be another.", "It isn't an altermagnet, since an inversion takes one spin's atoms to the other's, which makes the two spins' bands the same at every k-point. Of the orders that were searched, the best altermagnet lies 22 meV per Ru higher. That compares the best order of each sort on the structure and k-points of the search's rougher runs, and so leaves out what each gains by relaxing.", "The remaining notes are on the crystal's structure and ground state.", "Without a U, the gap in r²SCAN of a compound with moments on an open d shell can be several times too narrow.", "The ground state leaves out spin–orbit coupling, which is strong on Ru, and can change or remove the moments, and with them the order and any gap."]}}